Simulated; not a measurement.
{"title": "Ordered monolayers of R–SH (R = octadecyl) on bare rutile TiO₂(110)", "method": "Plane-wave PAW DFT in VASP 6.6.1, at 0 K with no vibrations. rev-vdW-DF2 relaxed the structures, and r²SCAN+rVV10, optB88-vdW and BEEF-vdW are single points on those. The three vdW-DFs use VASP's recommended PAW datasets at 500 eV, and r²SCAN+rVV10 harder ones at 600 eV. The single points have real-space projectors, a dipole correction and on a metal a finer mesh of k-points than the relaxations. Smearing is Gaussian, of 0.15 eV on a metal and otherwise 0.03, and energies are extrapolated to none. At each density, rigid molecules with extended chains were packed from random starts, the learned potential PET-MAD-S with D3 relaxed and varied the best of those, and DFT relaxed the lowest few. The free molecule is the lowest of up to four conformers, with its chain extended. A second search on the potential began from the lowest arrangements of the heads and their protons that it had found with ethyl tails.", "known_errors": "This kind of calculation missed our marks against measured monolayers, each of which was compared at its measured density, or else at the one with the lowest energy per molecule. For 33 layers the change of work function was off by 0.5 to 0.6 eV (69 to 87%, by the functional), mostly too negative, which is about as poor as guessing one value. Only 8 of those were measured from a clean face, and there rev-vdW-DF2 was off by 0.4 eV (56%). The tilts of 22 were off by 23° (109%), mostly too large. The thicknesses of 13 were off by 18%, and the densities of 18 by 19%, both mostly too small. The energies are unchecked. A second, harder search of 55 random layers found a packing over 0.1 eV lower for 3 of them, by up to 0.3 eV (16%). It moved their changes of work function, which depend strongly on the packing, by about 0.14 eV (12%) on average, and by up to 1.6 eV. Finer k-points moved 16 layers' energies by at most 0.02 eV (0.3% on average). The layer is a perfect crystal with at most three molecules in its cell, on a flat face. So small a cell can space the heads unevenly, which overstates a layer's crowding. A real layer has disordered chains, domains and pinholes, and may rebuild the face, as thiolates do on Cu, Ag and Au by binding adatoms. The search started from the stated form of the head, with acidic protons free to move, so another form may be lower. No barrier to forming the layer, or to its falling apart, was calculated. The energies leave out the entropy that a gas loses on binding, and any solvent, so they don't by themselves say which density forms. ", "face": {"name": "bare rutile TiO₂(110)", "made": "The slab was cut from the bulk crystal, with 3 trilayers, of which the lowest is held. Its back has split water, which stands in for the crystal below. It keeps the lattice constants of r²SCAN+rVV10, and was relaxed again in each layer's own cell.", "caveat": "Binding on this face swings with the number of layers. On the bare slab, split water is bound about 0.1 eV (8%) more strongly than the mean for six and seven layers, and NH₃ within 2% of it. The slab's highest filled level lies in its lower half, about 0.3 eV inside the upper half's gap."}, "molecule": {"formula": "C₁₈H₃₈S", "smiles": "SCCCCCCCCCCCCCCCCCC", "R": "octadecyl"}, "equation": "R–SH → RS* + H*", "notation": "* marks what is on the face, and a negative energy is downhill from the clean face and the gas. The H* is on one of the face's anions. A tilt is from the face's normal, and the thickness runs from the clean face's highest atom to each molecule's highest, both other than H, and is averaged over the cell's molecules. The change of work function is that of the vacuum level over the face, against that under the slab. It leaves out band bending.", "layers": [{"molecules_per_nm²": 5.23, "area_per_molecule_Å²": 19.1, "molecules_in_the_cell": 2, "k_points": "3×3", "energy_of_the_equation_per_molecule_eV": {"rev-vdW-DF2": -2.08, "r²SCAN+rVV10": -2.14, "optB88-vdW": -2.78, "BEEF-vdW": -1.47}, "energy_per_area_in_rev-vdW-DF2_eV_per_nm²": -10.9, "change_of_work_function_eV": {"rev-vdW-DF2": -0.92, "r²SCAN+rVV10": -0.86, "optB88-vdW": -0.92, "BEEF-vdW": -0.85}, "tilt_of_each_tail_degrees": [26, 26], "thickness_Å": 22.6, "gauche_bonds_within_the_cell's_tails": 0, "each_molecule's_bonds_to_the_face_Å": ["S–Ti 2.39", "none"], "packings_relaxed_with_the_potential": 475, "DFT's_other_packings_above_it_eV_per_molecule": [0.03, 0.19, 0.25], "notes_on_the_results": {"doubts": ["Not every molecule has a bond to the face, going by distances.", "Protons moved as it relaxed. In each cell the molecules have given 1 to the face, where by the equation they give 2. The values are of the relaxed structure."]}}, {"molecules_per_nm²": 3.49, "area_per_molecule_Å²": 28.7, "molecules_in_the_cell": 2, "k_points": "2×3", "energy_of_the_equation_per_molecule_eV": {"rev-vdW-DF2": -2.31, "r²SCAN+rVV10": -2.49, "optB88-vdW": -3.03, "BEEF-vdW": -1.5}, "energy_per_area_in_rev-vdW-DF2_eV_per_nm²": -8.1, "change_of_work_function_eV": {"rev-vdW-DF2": -1.15, "r²SCAN+rVV10": -1.13, "optB88-vdW": -1.15, "BEEF-vdW": -1.09}, "tilt_of_each_tail_degrees": [54, 55], "thickness_Å": 14.7, "gauche_bonds_within_the_cell's_tails": 0, "each_molecule's_bonds_to_the_face_Å": ["S–Ti 2.39", "S–Ti 2.85"], "packings_relaxed_with_the_potential": 473, "DFT's_other_packings_above_it_eV_per_molecule": [0.12, 0.13], "notes_on_the_results": {"doubts": ["Protons moved as it relaxed. In each cell the molecules have given 1 to the face, where by the equation they give 2. The values are of the relaxed structure."]}}, {"molecules_per_nm²": 2.61, "area_per_molecule_Å²": 38.3, "molecules_in_the_cell": 1, "k_points": "3×3", "energy_of_the_equation_per_molecule_eV": {"rev-vdW-DF2": -2.32, "r²SCAN+rVV10": -2.47, "optB88-vdW": -3.0, "BEEF-vdW": -1.57}, "energy_per_area_in_rev-vdW-DF2_eV_per_nm²": -6.1, "change_of_work_function_eV": {"rev-vdW-DF2": -0.73, "r²SCAN+rVV10": -0.68, "optB88-vdW": -0.73, "BEEF-vdW": -0.66}, "tilt_of_each_tail_degrees": [63], "thickness_Å": 11.4, "gauche_bonds_within_the_cell's_tails": 0, "each_molecule's_bonds_to_the_face_Å": ["S–Ti 2.41"], "packings_relaxed_with_the_potential": 228, "DFT's_other_packings_above_it_eV_per_molecule": [0.0, 0.08]}], "between_the_densities": {"molecules_per_nm²_with_the_lowest_energy_per_molecule": {"rev-vdW-DF2": 2.61, "r²SCAN+rVV10": 3.49, "optB88-vdW": 3.49, "BEEF-vdW": 2.61}, "one_density_is_within_0.05_eV_of_the_lowest_in_every_method": true, "energy_of_each_added_molecule_eV": {"from 2.61 to 3.49 per nm²": {"rev-vdW-DF2": -2.3, "r²SCAN+rVV10": -2.5, "optB88-vdW": -3.1, "BEEF-vdW": -1.3}, "from 3.49 to 5.23 per nm²": {"rev-vdW-DF2": -1.6, "r²SCAN+rVV10": -1.4, "optB88-vdW": -2.3, "BEEF-vdW": -1.4}}, "note": "An added molecule's energy is a small difference between two layers, which magnifies their errors several times."}, "structure_of_one_layer": {"molecules_per_nm²": 3.49, "cell_Å": [[-8.591, 1.743, 0.0], [1.449, -6.973, 0.0], [0.0, 0.0, 54.0]], "atoms_Å": ["O -8.49 1.58 1.39 held", "H -6.45 -4.73 1.00 held", "O -4.30 0.87 2.00 held", "H -3.32 -5.46 1.43 held", "Ti -4.76 -3.49 3.27 held", "Ti -1.66 -5.23 3.27 held", "O -1.94 0.15 3.27 held", "O -2.82 -3.64 3.27 held", "O -4.30 0.87 4.54 held", "O -8.56 1.76 5.31", "Ti -4.29 0.86 6.60", "Ti -3.61 -2.66 6.53", "O -2.39 -4.21 6.55", "O -0.89 -6.27 6.57", "O -8.57 1.71 7.90", "O -4.33 0.89 8.55", "Ti -8.60 1.75 9.76", "Ti -1.66 -5.22 9.99", "O -1.95 0.12 9.88", "O -2.80 -3.61 9.89", "O -4.27 0.85 11.11", "O -4.66 -3.65 1.39 held", "H -4.07 -2.98 1.00 held", "O -0.47 -4.36 2.00 held", "H -0.94 -3.72 1.43 held", "Ti -2.38 -1.74 3.27 held", "Ti 0.72 -3.49 3.27 held", "O -6.70 -3.33 3.27 held", "O -0.44 -1.90 3.27 held", "O -0.47 -4.36 4.54 held", "O -4.76 -3.50 5.32", "Ti -0.46 -4.37 6.61", "Ti -1.16 -0.87 6.41", "O -0.02 -2.46 6.54", "O -7.11 -2.77 6.58", "O -4.74 -3.49 7.89", "O -0.45 -4.34 8.55", "Ti -4.75 -3.45 10.06", "Ti -7.93 -1.78 9.91", "O -6.70 -3.34 9.93", "O -0.47 -1.88 10.00", "O -0.45 -4.37 11.11", "O -2.28 -1.90 1.39 held", "H -1.69 -1.24 1.00 held", "O -6.68 -0.87 2.00 held", "H -7.15 -0.23 1.43 held", "Ti 0.00 0.00 3.27 held", "Ti -5.49 0.00 3.27 held", "O -4.32 -1.59 3.27 held", "O -5.20 -5.38 3.27 held", "O -6.68 -0.87 4.54 held", "O -2.38 -1.75 5.30", "Ti -6.68 -0.86 6.69", "Ti -5.91 -4.33 6.65", "O -6.23 1.03 6.56", "O -4.72 -1.03 6.57", "O -2.35 -1.75 7.82", "O -6.71 -0.82 8.57", "Ti -2.38 -1.75 9.59", "Ti -5.42 0.08 9.91", "O -4.29 -1.58 9.90", "O -5.23 -5.35 10.09", "O -6.65 -0.91 11.19", "S -4.52 -2.91 12.38", "C -4.48 -4.47 13.35", "C -3.13 -4.69 14.03", "C -3.12 -6.06 14.72", "C -1.84 -6.35 15.50", "C -1.89 -7.72 16.19", "C -0.62 -8.05 16.98", "C -0.69 -9.40 17.70", "C 0.59 -9.73 18.47", "C 0.53 -11.07 19.20", "C 1.81 -11.41 19.96", "C 1.75 -12.75 20.68", "C 3.04 -13.09 21.44", "C 2.98 -14.43 22.17", "C 4.25 -14.76 22.95", "C 4.19 -16.11 23.66", "C 5.46 -16.45 24.44", "C 5.40 -17.81 25.14", "C 6.68 -18.16 25.91", "H -5.28 -4.41 14.10", "H -4.70 -5.30 12.67", "H -2.94 -3.89 14.76", "H -2.32 -4.65 13.27", "H -3.27 -6.85 13.96", "H -3.99 -6.12 15.41", "H -1.68 -5.56 16.26", "H -0.97 -6.30 14.82", "H -2.76 -7.75 16.87", "H -2.07 -8.50 15.43", "H 0.25 -8.04 16.30", "H -0.43 -7.25 17.72", "H -0.90 -10.20 16.97", "H -1.55 -9.40 18.40", "H 1.45 -9.73 17.77", "H 0.80 -8.92 19.20", "H 0.31 -11.88 18.47", "H -0.33 -11.07 19.91", "H 2.66 -11.41 19.25", "H 2.03 -10.60 20.69", "H 0.90 -12.75 21.39", "H 1.54 -13.56 19.95", "H 3.89 -13.08 20.74", "H 3.25 -12.28 22.17", "H 2.78 -15.24 21.43", "H 2.11 -14.44 22.86", "H 4.45 -13.96 23.69", "H 5.12 -14.75 22.26", "H 3.33 -16.12 24.35", "H 3.99 -16.91 22.92", "H 6.33 -16.43 23.75", "H 5.66 -15.66 25.19", "H 5.20 -18.59 24.38", "H 4.54 -17.83 25.83", "H 6.60 -19.15 26.38", "H 6.87 -17.43 26.71", "H 7.56 -18.17 25.24", "S 0.97 -6.87 12.57", "C 0.74 -8.56 13.27", "C 1.96 -8.94 14.10", "C 1.86 -10.34 14.71", "C 3.13 -10.70 15.49", "C 3.06 -12.05 16.21", "C 4.34 -12.38 16.98", "C 4.30 -13.72 17.71", "C 5.59 -14.06 18.45", "C 5.53 -15.41 19.18", "C 6.82 -15.75 19.93", "C 6.77 -17.09 20.66", "C 8.05 -17.43 21.42", "C 7.99 -18.77 22.14", "C 9.26 -19.11 22.92", "C 9.20 -20.46 23.64", "C 10.47 -20.80 24.42", "C 10.41 -22.16 25.12", "C 11.68 -22.50 25.89", "H -0.17 -8.52 13.89", "H 0.58 -9.27 12.45", "H 2.11 -8.20 14.91", "H 2.86 -8.89 13.46", "H 1.69 -11.09 13.91", "H 0.98 -10.40 15.38", "H 3.34 -9.91 16.23", "H 3.99 -10.70 14.80", "H 2.20 -12.05 16.92", "H 2.85 -12.85 15.48", "H 5.20 -12.38 16.27", "H 4.56 -11.58 17.71", "H 4.08 -14.53 16.98", "H 3.45 -13.73 18.42", "H 6.44 -14.06 17.74", "H 5.81 -13.26 19.18", "H 5.31 -16.21 18.45", "H 4.69 -15.41 19.89", "H 7.67 -15.75 19.22", "H 7.05 -14.95 20.66", "H 5.91 -17.09 21.36", "H 6.55 -17.90 19.93", "H 8.90 -17.43 20.71", "H 8.26 -16.63 22.15", "H 7.79 -19.58 21.41", "H 7.12 -18.78 22.84", "H 9.46 -18.31 23.66", "H 10.13 -19.10 22.23", "H 8.33 -20.47 24.32", "H 9.01 -21.26 22.89", "H 11.34 -20.77 23.74", "H 10.66 -20.01 25.17", "H 10.22 -22.94 24.36", "H 9.54 -22.18 25.80", "H 11.61 -23.50 26.36", "H 11.87 -21.77 26.69", "H 12.56 -22.51 25.23", "H -0.33 -6.58 12.39", "H -6.19 -1.54 11.82"]}, "run_times": ["rev-vdW-DF2 relaxation of a molecule in VASP, with the learned potential PET-MAD-S choosing the steps, 2 runs (57 atoms): 484 to 577 s each on 32 vCPUs (AMD EPYC).", "single points of a molecule in VASP, in rev-vdW-DF2, optB88-vdW, BEEF-vdW (57 atoms): 556 s on 32 vCPUs (AMD EPYC).", "single points of a molecule in VASP, in r²SCAN+rVV10 (57 atoms): 564 s on 32 vCPUs (AMD EPYC).", "search over packings with the learned potential PET-MAD-S and D3, 12 runs (60 to 177 atoms): 437 to 1,357 s each on 32 vCPUs (AMD EPYC, Intel Xeon).", "rev-vdW-DF2 relaxation in VASP, with the learned potential PET-MAD-S choosing the steps, 12 runs (63 to 177 atoms): 496 to 4,202 s each on 32 vCPUs (AMD EPYC, Intel Xeon).", "rev-vdW-DF2 relaxation in VASP, with the learned potential PET-MAD-S choosing the steps, 4 runs (42 atoms): 776 to 1,154 s each on 16 vCPUs (AMD EPYC).", "single points in VASP, in rev-vdW-DF2, optB88-vdW, BEEF-vdW, 4 runs (63 to 177 atoms): 878 to 1,298 s each on 32 vCPUs (AMD EPYC, Intel Xeon).", "single points in VASP, in r²SCAN+rVV10, 6 runs (42 to 177 atoms): 932 to 2,528 s each on 32 vCPUs (AMD EPYC, Intel Xeon).", "single points in VASP, in rev-vdW-DF2, with spin, 3 runs (99 to 177 atoms): 686 to 1,304 s each on 32 vCPUs (AMD EPYC, Intel Xeon).", "single points in VASP, in rev-vdW-DF2, optB88-vdW, BEEF-vdW, 2 runs (42 atoms): 772 to 957 s each on 16 vCPUs (AMD EPYC).", "search over packings with the learned potential PET-MAD-S and D3, 6 runs (51 to 99 atoms): 196 to 459 s each on 16 vCPUs (AMD EPYC, Intel Xeon)."]}